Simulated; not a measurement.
{"formula": "Ti2TaGaC2", "space_group": "P6_3/mmc", "property": "Bader charges", "method": {"name": "r²SCAN, with Bader's analysis of the density", "program": "our DFT code", "known_error": "In our tests on over 100 crystals, our DFT code's and VASP's mean charges of an element differed by 0.01 e in the median, and by about 0.3 e at most, in perchlorates, where our DFT code's match a calculation with all the electrons."}, "notes": ["A Bader charge is not an oxidation state: in a salt it's usually smaller, and in an alloy it also counts how the atoms share the space.", "Our own script averages the atoms' charges, and gives any maximum of the density on a bond between two like atoms of a non-metal or metalloid to those atoms.", "Electrons between the atoms, as in an electride, count as an atom's unless the density has a maximum there.", "The values leave out spin–orbit coupling."], "values": {"mean_charges_e": {"Ti": 1.53, "Ta": 1.89, "Ga": -0.94, "C": -2.0}, "mean_basin_volumes_Å3": {"Ti": 9.6, "Ta": 10.9, "Ga": 22.1, "C": 12.2}}, "structure": {"cell": {"a": 3.116, "c": 18.222}, "sites": [["Ti", "4f", "1/3", "2/3", 0.132], ["Ta", "2a", 0, 0, 0], ["Ga", "2b", 0, 0, 0.25], ["C", "4f", "1/3", "2/3", 0.573]], "relaxed_in": "r²SCAN", "starting_structure": "a guess, made by putting other elements into another crystal's structure, and relaxing or resizing it with learned potentials"}, "ground_state": {"method": "r²SCAN", "program": "our DFT code", "energy_above_hull_meV_per_atom": 0, "magnetic_order": "none"}, "run_times": {"this_property": ["Our DFT code, r²SCAN single point with Bader charges (12 atoms, 768 k-points): 28 s on 4 vCPUs (AMD EPYC)."]}}